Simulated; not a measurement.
{"subject": "Diffusion of H along the coincidence interface of Cu(111) with Si-terminated 3C-SiC(111)", "series": ["Solutes and the host's own atoms diffusing along the coincidence interface of Cu(111) with Si-terminated 3C-SiC(111), in which the moving element changes", "Diffusion of H along interfaces of Cu (fcc), in which the liner or cap changes"], "method": "Plane-wave PAW r²SCAN, at a cutoff of 510 eV, with no spin–orbit coupling, zero-point energy, tunnelling or entropy. The periodic cell has 163 sites and one defect, 9.1 Å from its images. Its size is fixed, as are the atoms at its second interface, 14.4 Å away through the Cu and 10.3 Å on the other side. The perfect crystal's cell has 108 sites, and meshes that are about as dense. A learned potential proposed the defect's forms and the hops between them, some of several atoms at once, from 4.5 Å into the Cu, where heights are negative, to 1.0 Å beyond the interface. The guest wasn't tried on the sites of the SiC or inside that, where it may lie lower. An optimiser of ours then relaxed on r²SCAN's forces the forms that might be lowest, and the forms and saddles of the lowest routes, aiming at 0.03 eV/Å, on 6 k-points and with a Gaussian smearing of 0.25 eV. Those runs had no spin. Hops in which atoms pass from site to site in a ring round the cell were left out. Each relaxed hop was traced from end to end, in steps that move no atom by more than about 0.7 Å, so a short one may have no points but its ends and its top. No frequencies were calculated. Each energy is a single point on 34 k-points, with a search for lower electronic states, extrapolated from a smearing of 0.15 eV. There the program solves a few k-points and interpolates to the rest, and the search's trials take a coarser mesh. The other methods are such single points on r²SCAN's deciding structures, on 34 k-points, scaled to their own volume of Cu: PBEsol (480 eV, lengths × 0.9964) and RPBE (480 eV, lengths × 1.0269). Lengths, charges and moments are r²SCAN's. A route is a chain of hops that carries H on without end, at least partly along the named direction, and its migration barrier is its highest point over that defect's lowest form. Each activation energy counts from the lowest state in its own cell, so where the interface binds the mover it can have a higher one than the crystal and still carry more. An activation energy adds the cost of forming that defect from the lowest state of H in the same cell, with the host's atoms taken from or given to the perfect crystal. H was made to travel only as an interstitial.", "known_errors": "In random cases without a gap, a second search, twice as hard and on another potential, changed the easiest direction's value by 0.03 eV on average (2% of the mean value), and by over 0.1 eV in 4 of 32, and the other direction's by 0.02 eV on average (1% of the mean value), and by over 0.1 eV in 3 of 32. In tests, mostly of metals' grain boundaries, a new search in a cell of about twice the area changed the easiest direction's value by 0.15 eV on average (8% of the mean value), and by over 0.1 eV in 7 of 12, and the other direction's by 0.13 eV on average (6% of the mean value), and by over 0.1 eV in 3 of 11. One ordered boundary or interface at 0 K isn't a real one, which is more disordered and has many routes.", "lab_check": "This sort missed its lab check, of activation energies along wires' interfaces. Differences between liners or caps were off by 0.39 eV, or 128% of their measured size. Real liners and caps are often amorphous, and ours are crystals.", "clean_interface": {"method": "r²SCAN", "surface_cells_of_wire_and_partner": [13, 9], "angle_between_their_shortest_lattice_vectors_deg": 13.9, "wire_strain_percent": 0, "partner_principal_strains_percent": [-1.4, -1.4], "wire_thickness_A": 14.4, "partner_thickness_A": 10.3, "wire_atoms_in_a_full_layer": 13, "wire_atoms_added_at_the_interface": 0, "wires_outer_layers": [{"atoms": 13, "spacing_from_the_partners_first_layer_A": 2.2}], "pairs_across_the_interface": {"Cu-C": {"shortest_A": 2.81}, "Cu-Si": {"shortest_A": 2.33, "within_2.92_A": {"pairs_per_nm2": 26.4, "mean_A": 2.55}}}, "work_of_separation_J_m2": 3.3, "work_of_parting_one_layer_within_the_wire_J_m2": 2.95, "found_by": "learned potentials' searches over translations and the number of the wire's atoms, with the lowest forms relaxed in r²SCAN. The orientation and termination were chosen, and the interface was kept sharp."}, "in_the_perfect_crystal": [{"defect": "H on a site", "searched": {"PET-MAD": {"starts": 5, "forms": 1}, "r²SCAN": {"forms": 1}}, "forms": [{"form": "A", "H": {"neighbours_A": {"Cu": [1.69, 1.69, 1.69]}, "next_atom_beyond_those_A": 2.79, "Voronoi_volume_A3": 10.0, "from_the_nearest_Cu_site_A": 1.2, "Bader_charge_e": -0.24}, "over_the_lowest_form_eV": {"r²SCAN": 0.0}}], "lowest_form_over_the_lowest_state_of_H_here_eV": {"r²SCAN": 0.96, "PBEsol": 1.08, "RPBE": 0.84}}, {"defect": "H as an interstitial", "searched": {"PET-MAD": {"starts": 23, "forms": 2, "paths": 8}, "r²SCAN": {"forms": 2, "paths": 1}}, "forms": [{"form": "A", "H": {"neighbours_A": {"Cu": [1.83, 1.83, 1.83, 1.83, 1.83, 1.83]}, "next_atom_beyond_those_A": 3.11, "Voronoi_volume_A3": 6.1, "Bader_charge_e": -0.28}, "over_the_lowest_form_eV": {"r²SCAN": 0.0}}, {"form": "B", "H": {"neighbours_A": {"Cu": [1.64, 1.64, 1.64, 1.64]}, "next_atom_beyond_those_A": 2.98, "Voronoi_volume_A3": 7.0, "Bader_charge_e": -0.3}, "over_the_lowest_form_eV": {"r²SCAN": 0.21}}], "lowest_form_over_the_lowest_state_of_H_here_eV": {"r²SCAN": 0.0, "PBEsol": 0.0, "RPBE": 0.0}, "main_hops": [{"hop": 1, "between_forms": ["A", "B"], "atoms_that_move_A": [["H", 1.54]], "H_at_the_top": {"neighbours_A": {"Cu": [1.59, 1.59, 1.59]}, "next_atom_beyond_those_A": 2.13, "Voronoi_volume_A3": 6.9, "Bader_charge_e": -0.27}, "top_over_its_two_ends_eV": {"r²SCAN": [0.36, 0.15]}, "top_over_the_lowest_form_eV": {"r²SCAN": 0.36}}], "lowest_route_in_any_direction": {"hops_in_a_repeat": 2, "repeat_A": 2.53, "highest_hop": 1, "migration_barrier_eV": {"r²SCAN": 0.36, "PBEsol": 0.4, "RPBE": 0.31}}}], "at_the_interface": [{"defect": "H on a site", "searched": {"PET-MAD": {"starts": 26, "forms": 10}, "r²SCAN": {"forms": 3}}, "forms": [{"form": "A", "H": {"height_A": -0.36, "neighbours_A": {"Si": [1.57], "Cu": [1.76]}, "next_atom_beyond_those_A": 2.4, "Voronoi_volume_A3": 12.1, "from_the_nearest_Cu_site_A": 1.18, "Bader_charge_e": -0.66}, "over_the_lowest_form_eV": {"r²SCAN": 0.0}}, {"form": "B", "H": {"height_A": -0.35, "neighbours_A": {"Si": [1.57], "Cu": [1.79]}, "next_atom_beyond_those_A": 2.26, "Voronoi_volume_A3": 12.2, "from_the_nearest_Cu_site_A": 1.2, "Bader_charge_e": -0.66}, "over_the_lowest_form_eV": {"r²SCAN": 0.02}}, {"form": "C", "H": {"height_A": -0.33, "neighbours_A": {"Si": [1.51]}, "next_atom_beyond_those_A": 2.68, "Voronoi_volume_A3": 13.0, "from_the_nearest_Cu_site_A": 0.9, "Bader_charge_e": -0.71}, "over_the_lowest_form_eV": {"r²SCAN": 0.09}}], "lowest_form_over_the_lowest_state_of_H_here_eV": {"r²SCAN": 0.4, "PBEsol": 0.7, "RPBE": 0.33}}, {"defect": "H as an interstitial", "searched": {"PET-MAD": {"starts": 149, "forms": 40, "paths": 716}, "r²SCAN": {"forms": 14, "paths": 6, "further_tops_looked_at": 38}}, "forms": [{"form": "A", "H": {"height_A": -0.43, "neighbours_A": {"Cu": [1.64, 1.7, 1.74]}, "next_atom_beyond_those_A": 2.14, "Voronoi_volume_A3": 8.1, "Bader_charge_e": -0.28}, "over_the_lowest_form_eV": {"r²SCAN": 0.0}}, {"form": "B", "H": {"height_A": -0.3, "neighbours_A": {"Si": [1.61], "Cu": [1.77, 1.78, 1.78]}, "next_atom_beyond_those_A": 2.73, "Voronoi_volume_A3": 8.3, "Bader_charge_e": -0.64}, "over_the_lowest_form_eV": {"r²SCAN": 0.02}}, {"form": "C", "H": {"height_A": -0.25, "neighbours_A": {"Si": [1.61], "Cu": [1.61, 1.76]}, "next_atom_beyond_those_A": 2.15, "Voronoi_volume_A3": 8.5, "Bader_charge_e": -0.63}, "over_the_lowest_form_eV": {"r²SCAN": 0.08}}, {"form": "D", "H": {"height_A": -0.26, "neighbours_A": {"Cu": [1.61, 1.82, 1.99], "Si": [1.62]}, "next_atom_beyond_those_A": 2.52, "Voronoi_volume_A3": 8.3, "Bader_charge_e": -0.63}, "over_the_lowest_form_eV": {"r²SCAN": 0.08}}], "lowest_form_over_the_lowest_state_of_H_here_eV": {"r²SCAN": 0.0, "PBEsol": 0.0, "RPBE": 0.0}, "main_hops": [{"hop": 1, "between_forms": ["A", "A"], "atoms_that_move_A": [["H", 2.47]], "H_at_the_top": {"height_A": -0.17, "neighbours_A": {"Cu": [1.52], "Si": [1.59]}, "next_atom_beyond_those_A": 2.01, "Voronoi_volume_A3": 8.6, "Bader_charge_e": -0.61}, "top_over_its_two_ends_eV": {"r²SCAN": [0.18, 0.18]}, "top_over_the_lowest_form_eV": {"r²SCAN": 0.18}}, {"hop": 2, "between_forms": ["A", "D"], "atoms_that_move_A": [["H", 2.48]], "H_at_the_top": {"height_A": -0.33, "neighbours_A": {"Cu": [1.54, 1.73], "Si": [1.85]}, "next_atom_beyond_those_A": 2.08, "Voronoi_volume_A3": 8.0, "Bader_charge_e": -0.37}, "top_over_its_two_ends_eV": {"r²SCAN": [0.39, 0.3]}, "top_over_the_lowest_form_eV": {"r²SCAN": 0.39}}, {"hop": 3, "between_forms": ["B", "D"], "atoms_that_move_A": [["H", 2.8]], "H_at_the_top": {"height_A": -0.35, "neighbours_A": {"Cu": [1.62, 1.65, 1.91], "Si": [1.86]}, "next_atom_beyond_those_A": 2.34, "Voronoi_volume_A3": 7.7, "Bader_charge_e": -0.41}, "top_over_its_two_ends_eV": {"r²SCAN": [0.37, 0.31]}, "top_over_the_lowest_form_eV": {"r²SCAN": 0.39}}], "lowest_route_along_[-101]": {"hops_in_a_repeat": 5, "repeat_A": {"[-101]": 8.85, "[1-21]": 2.19}, "highest_hop": 3, "migration_barrier_eV": {"r²SCAN": 0.39, "PBEsol": 0.4, "RPBE": 0.34}}, "lowest_route_along_[1-21]": {"hops_in_a_repeat": 5, "repeat_A": {"[-101]": 8.85, "[1-21]": 2.19}, "highest_hop": 3, "migration_barrier_eV": {"r²SCAN": 0.39, "PBEsol": 0.4, "RPBE": 0.34}}}], "result": {"in the perfect crystal": {"carried_in_r²SCAN_by": "H as an interstitial", "activation_energy_eV": {"r²SCAN": 0.36, "PBEsol": 0.4, "RPBE": 0.31}}, "along [-101]": {"carried_in_r²SCAN_by": "H as an interstitial", "activation_energy_eV": {"r²SCAN": 0.39, "PBEsol": 0.4, "RPBE": 0.34}}, "along [1-21]": {"carried_in_r²SCAN_by": "H as an interstitial", "activation_energy_eV": {"r²SCAN": 0.39, "PBEsol": 0.4, "RPBE": 0.34}}, "segregation_energy_eV_negative_if_bound": {"r²SCAN": -0.15, "PBEsol": -0.13, "RPBE": -0.15}, "easiest_top_over_the_lowest_state_in_the_perfect_crystal_eV": {"r²SCAN": 0.24, "PBEsol": 0.27, "RPBE": 0.18}, "easiest_direction_less_the_perfect_crystal_eV": {"r²SCAN": 0.03, "PBEsol": 0.0, "RPBE": 0.02}, "agreement": "In r²SCAN, PBEsol and RPBE the difference is within 0.05 eV of zero.", "with_the_segregation_energy_counted": {"about": "That difference plus the segregation energy is the change in the activation energy of the flux of H, while it's dilute and in equilibrium with the perfect crystal. A strongly bound one soon fills its sites, and then gains less.", "easiest_direction_less_the_perfect_crystal_eV": {"r²SCAN": -0.12, "PBEsol": -0.13, "RPBE": -0.13}, "agreement": "The methods agree on the sign. In r²SCAN, PBEsol and RPBE that flux has a lower activation energy along the interface. They span 0.01 eV, or 8% of the largest."}, "log10_rates": {"about": "The common logarithm of (kT/h) exp(−E/kT), per second, with that activation energy as E. The prefactor is assumed, and entropies and correlation are left out, so it may be off by a few powers of ten.", "at_100_C": {"easiest direction": {"r²SCAN": 7.6, "PBEsol": 7.5, "RPBE": 8.3, "spread": 0.8}, "perfect crystal": {"r²SCAN": 8.0, "PBEsol": 7.5, "RPBE": 8.7, "spread": 1.2}}, "at_400_C": {"easiest direction": {"r²SCAN": 10.2, "PBEsol": 10.2, "RPBE": 10.6, "spread": 0.4}, "perfect crystal": {"r²SCAN": 10.5, "PBEsol": 10.2, "RPBE": 10.8, "spread": 0.6}}}}, "structures": {"of": "H as an interstitial, at the interface, relaxed in r²SCAN", "cell_A": [[8.8487, 2.1895, 0.0], [-6.3205, 6.5684, 0.0], [0.0, 0.0, 24.6907]], "interface_at_z_A": 12.35, "symbols": "Cu Cu Cu Cu Cu Cu Cu Cu Cu Cu Cu Cu Cu Si Si Si Si Si Si Si Si Si C C C C C C C C C Cu Cu Cu Cu Cu Cu Cu Cu Cu Cu Cu Cu Cu Cu Cu Cu Cu Cu Cu Cu Cu Cu Cu Cu Cu Cu Cu Cu Cu Cu Cu Cu Cu Cu Cu Cu Cu Cu Cu Cu Cu Cu Cu Cu Cu Cu Cu Cu Cu Cu Cu Cu Cu Cu Cu Cu Cu Cu Cu Cu Cu Cu Cu Cu Cu Cu Cu Cu Cu Cu Cu Cu Cu Cu Cu Cu Cu Cu Si Si Si Si Si Si Si Si Si C C C C C C C C C Si Si Si Si Si Si Si Si Si C C C C C C C C C Si Si Si Si Si Si Si Si Si C C C C C C C C C H", "lowest_form_A": [[5.03, 4.46, 23.58], [3.69, 6.58, 23.55], [-6.31, 6.56, 23.5], [-1.25, 2.24, 23.5], [-2.57, 4.43, 23.49], [-3.74, 6.54, 23.5], [1.32, 2.08, 23.55], [-0.01, 4.31, 23.49], [-1.18, 6.58, 23.49], [3.9, 2.17, 23.58], [2.48, 4.3, 23.58], [1.23, 6.54, 23.5], [6.4, 2.28, 23.55], [-2.1, 2.19, 21.06], [-6.31, 6.56, 21.04], [0.85, 2.91, 21.06], [-4.21, 4.38, 21.06], [-3.35, 7.3, 21.06], [3.8, 3.65, 21.06], [-1.25, 5.11, 21.08], [5.92, 1.46, 21.06], [1.69, 5.83, 21.06], [-0.83, 3.4, 21.69], [1.28, 1.2, 21.67], [2.11, 4.13, 21.62], [-2.94, 5.59, 21.69], [4.23, 1.94, 21.62], [5.06, 4.87, 21.62], [0.01, 6.33, 21.69], [7.19, 2.69, 21.67], [2.94, 7.06, 21.67], [6.32, 3.65, 0.91], [5.05, 5.85, 0.9], [-5.04, 5.84, 0.9], [-0.01, 1.44, 0.9], [-1.28, 3.63, 0.88], [-2.5, 5.84, 0.88], [2.56, 1.44, 0.91], [1.26, 3.6, 0.9], [0.02, 5.8, 0.88], [5.1, 1.44, 0.9], [3.8, 3.63, 0.92], [2.53, 5.8, 0.91], [1.29, 8.0, 0.9], [7.6, 2.88, 2.96], [-2.52, 2.89, 2.96], [-3.77, 5.09, 2.96], [1.28, 0.7, 2.96], [0.0, 2.88, 2.96], [-1.25, 5.07, 2.95], [-2.5, 7.26, 2.96], [2.54, 2.88, 2.97], [1.28, 5.06, 2.96], [0.03, 7.26, 2.96], [5.08, 2.88, 2.97], [3.81, 5.08, 2.97], [2.55, 7.26, 2.96], [-2.51, 4.33, 5.03], [-3.76, 6.52, 5.02], [1.28, 2.13, 5.02], [0.02, 4.32, 5.02], [-1.24, 6.52, 5.02], [3.81, 2.14, 5.03], [2.54, 4.32, 5.02], [1.29, 6.51, 5.01], [6.34, 2.14, 5.02], [5.07, 4.33, 5.03], [3.81, 6.52, 5.02], [-6.3, 6.52, 5.01], [-1.25, 2.14, 5.02], [-1.25, 3.58, 7.1], [-2.49, 5.78, 7.1], [2.56, 1.4, 7.09], [1.29, 3.56, 7.09], [0.03, 5.75, 7.08], [5.09, 1.4, 7.08], [3.81, 3.58, 7.1], [2.55, 5.76, 7.07], [1.29, 7.95, 7.05], [6.33, 3.59, 7.08], [5.07, 5.78, 7.09], [-5.02, 5.78, 7.06], [0.02, 1.39, 7.07], [0.01, 2.82, 9.15], [-1.23, 5.01, 9.17], [-2.47, 7.23, 9.17], [2.57, 2.83, 9.18], [1.3, 4.99, 9.14], [0.05, 7.19, 9.11], [5.08, 2.84, 9.17], [3.81, 5.02, 9.16], [2.58, 7.21, 9.09], [7.59, 2.83, 9.1], [-2.53, 2.85, 9.16], [-3.75, 5.06, 9.14], [1.29, 0.66, 9.12], [1.25, 2.13, 11.23], [0.03, 4.27, 11.27], [-1.24, 6.43, 11.25], [3.81, 2.08, 11.37], [2.59, 4.28, 11.34], [1.37, 6.39, 11.14], [6.29, 2.01, 11.18], [5.1, 4.25, 11.32], [3.91, 6.48, 11.18], [-6.27, 6.51, 11.12], [-1.3, 2.09, 11.18], [-2.49, 4.3, 11.27], [-3.78, 6.54, 11.2], [2.94, 0.75, 13.45], [-1.26, 5.12, 13.42], [-0.44, 8.03, 13.47], [0.84, 2.95, 13.45], [1.7, 5.85, 13.45], [-6.3, 6.59, 13.49], [3.8, 3.66, 13.47], [-4.19, 4.39, 13.44], [6.75, 4.38, 13.44], [4.21, 1.96, 14.12], [0.01, 6.33, 14.1], [7.17, 2.68, 14.11], [2.12, 4.15, 14.12], [2.97, 7.07, 14.1], [1.27, 1.25, 14.12], [5.07, 4.88, 14.11], [-2.94, 5.61, 14.11], [-0.84, 3.42, 14.11], [-2.94, 5.61, 16.0], [-0.84, 3.42, 16.0], [0.01, 6.33, 16.0], [1.27, 1.23, 16.01], [2.12, 4.15, 16.02], [2.96, 7.06, 16.0], [4.22, 1.95, 16.02], [5.07, 4.87, 16.01], [7.17, 2.68, 16.0], [-1.68, 6.82, 16.64], [0.43, 4.63, 16.64], [1.27, 7.55, 16.62], [2.53, 2.44, 16.64], [3.38, 5.36, 16.63], [-4.63, 6.09, 16.63], [5.49, 3.17, 16.64], [-2.52, 3.9, 16.64], [-0.42, 1.71, 16.63], [-2.52, 3.9, 18.54], [-0.42, 1.71, 18.52], [0.43, 4.62, 18.54], [-4.63, 6.09, 18.52], [2.54, 2.44, 18.54], [3.38, 5.36, 18.53], [-1.67, 6.82, 18.54], [5.49, 3.17, 18.53], [1.27, 7.54, 18.52], [-1.26, 5.11, 19.17], [0.85, 2.92, 19.16], [1.69, 5.84, 19.15], [-3.36, 7.3, 19.15], [3.8, 3.65, 19.15], [-4.21, 4.39, 19.15], [-0.4, 8.03, 19.15], [-2.09, 2.19, 19.15], [-6.31, 6.57, 19.14], [1.39, 7.9, 11.91]], "top_of_the_easiest_route_A": [[5.03, 4.46, 23.58], [3.69, 6.58, 23.55], [-6.31, 6.56, 23.5], [-1.25, 2.24, 23.5], [-2.57, 4.43, 23.49], [-3.74, 6.54, 23.5], [1.32, 2.08, 23.55], [-0.01, 4.31, 23.49], [-1.18, 6.58, 23.49], [3.9, 2.17, 23.58], [2.48, 4.3, 23.58], [1.23, 6.54, 23.5], [6.4, 2.28, 23.55], [-2.1, 2.19, 21.06], [-6.31, 6.56, 21.04], [0.85, 2.91, 21.06], [-4.21, 4.38, 21.06], [-3.35, 7.3, 21.06], [3.8, 3.65, 21.06], [-1.25, 5.11, 21.08], [5.92, 1.46, 21.06], [1.69, 5.83, 21.06], [-0.83, 3.4, 21.69], [1.28, 1.2, 21.67], [2.11, 4.13, 21.62], [-2.94, 5.59, 21.69], [4.23, 1.94, 21.62], [5.06, 4.87, 21.62], [0.01, 6.33, 21.69], [7.19, 2.69, 21.67], [2.94, 7.06, 21.67], [6.3, 3.69, 0.91], [5.03, 5.9, 0.9], [-5.06, 5.89, 0.9], [-0.03, 1.48, 0.9], [-1.3, 3.68, 0.87], [-2.52, 5.89, 0.87], [2.54, 1.49, 0.91], [1.24, 3.65, 0.9], [0.0, 5.84, 0.87], [5.08, 1.49, 0.9], [3.78, 3.68, 0.92], [2.51, 5.85, 0.9], [1.27, 8.04, 0.9], [7.56, 2.98, 2.96], [-2.56, 2.99, 2.95], [-3.81, 5.18, 2.95], [1.24, 0.79, 2.96], [-0.03, 2.98, 2.95], [-1.29, 5.17, 2.94], [-2.54, 7.36, 2.96], [2.51, 2.98, 2.97], [1.24, 5.16, 2.96], [-0.01, 7.35, 2.96], [5.04, 2.98, 2.97], [3.77, 5.17, 2.97], [2.51, 7.36, 2.96], [-2.57, 4.47, 5.01], [-3.83, 6.67, 5.01], [1.22, 2.28, 5.01], [-0.04, 4.47, 5.02], [-1.29, 6.66, 5.02], [3.76, 2.28, 5.02], [2.49, 4.46, 5.02], [1.24, 6.65, 5.02], [6.29, 2.27, 5.02], [5.02, 4.47, 5.02], [3.76, 6.66, 5.02], [-6.36, 6.66, 5.01], [-1.31, 2.28, 5.01], [-1.33, 3.78, 7.07], [-2.58, 5.97, 7.07], [2.48, 1.59, 7.07], [1.21, 3.76, 7.08], [-0.04, 5.95, 7.08], [5.02, 1.58, 7.09], [3.75, 3.77, 7.1], [2.48, 5.94, 7.09], [1.22, 8.14, 7.07], [6.26, 3.77, 7.07], [5.0, 5.96, 7.08], [-5.11, 5.96, 7.06], [-0.06, 1.58, 7.05], [-0.1, 3.06, 9.11], [-1.34, 5.28, 9.13], [-2.58, 7.47, 9.13], [2.47, 3.07, 9.15], [1.21, 5.24, 9.15], [-0.04, 7.44, 9.14], [5.0, 3.07, 9.17], [3.73, 5.25, 9.18], [2.48, 7.43, 9.11], [7.52, 3.06, 9.11], [-2.62, 3.07, 9.13], [-3.87, 5.28, 9.12], [1.2, 0.9, 9.09], [1.12, 2.4, 11.17], [-0.08, 4.59, 11.18], [-1.33, 6.82, 11.22], [3.68, 2.4, 11.29], [2.44, 4.57, 11.33], [1.23, 6.72, 11.21], [6.26, 2.33, 11.23], [4.96, 4.53, 11.36], [3.75, 6.76, 11.24], [-6.37, 6.73, 11.12], [-1.4, 2.32, 11.18], [-2.68, 4.61, 11.17], [-3.85, 6.82, 11.16], [2.98, 0.71, 13.43], [-1.22, 5.05, 13.54], [-0.41, 7.98, 13.43], [0.86, 2.89, 13.46], [1.73, 5.82, 13.44], [-6.28, 6.53, 13.44], [3.81, 3.62, 13.46], [-4.17, 4.34, 13.44], [6.77, 4.31, 13.47], [4.24, 1.92, 14.11], [0.03, 6.29, 14.11], [7.19, 2.62, 14.11], [2.13, 4.11, 14.11], [2.99, 7.02, 14.11], [1.29, 1.18, 14.11], [5.09, 4.83, 14.11], [-2.91, 5.57, 14.1], [-0.82, 3.35, 14.15], [-2.92, 5.57, 16.01], [-0.82, 3.37, 16.03], [0.03, 6.3, 16.02], [1.29, 1.19, 16.0], [2.13, 4.12, 16.01], [2.98, 7.03, 16.0], [4.23, 1.92, 16.01], [5.08, 4.84, 16.01], [7.19, 2.64, 16.0], [-1.66, 6.79, 16.64], [0.44, 4.6, 16.64], [1.29, 7.51, 16.63], [2.55, 2.41, 16.63], [3.4, 5.33, 16.63], [-4.61, 6.06, 16.63], [5.5, 3.14, 16.63], [-2.51, 3.87, 16.64], [-0.4, 1.67, 16.64], [-2.52, 3.88, 18.54], [-0.4, 1.68, 18.53], [0.44, 4.6, 18.54], [-4.62, 6.06, 18.52], [2.55, 2.42, 18.53], [3.39, 5.34, 18.53], [-1.67, 6.8, 18.54], [5.5, 3.15, 18.53], [1.28, 7.52, 18.52], [-1.25, 5.09, 19.17], [0.86, 2.9, 19.16], [1.7, 5.83, 19.15], [-3.36, 7.28, 19.15], [3.81, 3.63, 19.14], [-4.2, 4.37, 19.16], [-0.4, 8.02, 19.15], [-2.08, 2.18, 19.15], [-6.3, 6.55, 19.14], [-1.4, 4.04, 11.99]]}, "run_times": ["search for forms and paths on the learned potential PET-MAD, 17 runs (108 to 164 atoms): 2 to 459 s each on 8 vCPUs (AMD EPYC, Intel Xeon).", "search for forms and paths on the learned potential PET-MAD (164 atoms): 5,795 s on 16 vCPUs (Intel Xeon).", "force constants on the learned potential PET-MAD, from which DFT's optimiser starts, 17 runs (163 to 164 atoms): 47 to 130 s each on 8 vCPUs (AMD EPYC, Intel Xeon).", "r²SCAN relaxations of forms, paths and saddles in the DFT code, 9 runs (108 to 164 atoms): 180 to 831 s each on 8 vCPUs (AMD EPYC, AMD EPYC 9755).", "r²SCAN single point, with a search for lower electronic states, in the DFT code, 7 runs (108 to 163 atoms): 494 to 1,094 s each on 16 vCPUs (AMD EPYC, AMD EPYC 9755, Intel Xeon 6975P-C).", "PBEsol stresses of the perfect crystal, for its lattice, in the DFT code (1 atoms): 4 s on 16 vCPUs (AMD EPYC).", "PBEsol single point, with a search for lower electronic states, in the DFT code, 5 runs (109 to 163 atoms): 397 to 865 s each on 16 vCPUs (AMD EPYC, AMD EPYC 9755, Intel Xeon Platinum 8488C).", "RPBE stresses of the perfect crystal, for its lattice, in the DFT code (1 atoms): 5 s on 16 vCPUs (AMD EPYC).", "RPBE single point, with a search for lower electronic states, in the DFT code, 5 runs (109 to 163 atoms): 459 to 917 s each on 16 vCPUs (AMD EPYC 9755, Intel Xeon 6975P-C, Intel Xeon Platinum 8375C).", "r²SCAN relaxations of forms, paths and saddles in the DFT code, 22 runs (164 atoms): 11 to 86 s each on one H100.", "r²SCAN single point, with a search for lower electronic states, in the DFT code, 9 runs (108 to 164 atoms): 42 to 60 s each on one H100.", "PBEsol single point, with a search for lower electronic states, in the DFT code, 6 runs (108 to 164 atoms): 22 to 38 s each on one H100.", "RPBE single point, with a search for lower electronic states, in the DFT code, 6 runs (108 to 164 atoms): 26 to 45 s each on one H100."]}